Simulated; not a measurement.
{"layers_of": "SiH3", "formula": "SiH3", "series": "Only the coverage changes.", "face": "Rh(111)", "about": "Part of a network of reactions for the thermal atomic layer deposition of Rh on itself. The slab was cut from the crystal at rev-vdW-DF2's lattice (a = 3.811 Å), and is 6.6 Å thick, with its lowest 50% of atoms held. In rev-vdW-DF2's tests of this slab with Cl, CO and an adatom, a finer k-mesh than the energies' moved an energy of adsorption by up to 0.01 eV (0.6%), a wider cell (where the site was the same) by 0.04 eV (2.1%), and more held layers by 0.06 eV (3.0%), where the percentages are of those energies' mean size. The clean slab has no moment in rev-vdW-DF2, but r²SCAN+rVV10 has a magnetic state that is 3 meV an atom lower, which isn't used.", "method": "Plane-wave PAW DFT. rev-vdW-DF2 made the structures and vibrations, from starts that learned potentials proposed, and r²SCAN+rVV10, optB88-vdW and RPBE are single points on those structures. optB88-vdW is close kin to rev-vdW-DF2, so their agreement shows little. RPBE has no dispersion, so it binds large fragments too weakly, to the slab and to each other. A star marks what is adsorbed. Energies are electronic, with no zero-point energy unless they say so. PET-MAD ran with D3 dispersion.", "no_result": "The learned potential PET-MAD found no minimum in which one copy stays whole on this face.", "run_times": ["a search for a fragment's layers with the learned potential PET-MAD (68 atoms): 149 s on 16 vCPUs (AMD EPYC)."]}